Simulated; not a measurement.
{"material": "Fm-3m VN(100) on P2₁2₁2₁ As₂O₅(100)", "family": "metals on semiconductors and insulators", "design": {"substrate": "As2O5", "film": "VN", "fit": 1}, "method": "One abrupt interface between two stoichiometric slabs in vacuum, at 0 K, with the film strained to the substrate. Indices are on the axes of each space group's standard setting. Each crystal was relaxed beforehand in r²SCAN+rVV10 in VASP. The learned potential PET-MAD ranked its faces and endings, and with D3 chose the arrangement, and but for magnetic metals and some other magnets set the film's thinning and inner displacements and each slab's far face, which DFT holds as they are. r²SCAN+rVV10 in our DFT code (PAW, 480 eV, dipole correction) relaxed up to 6 Å on each side of the interface, and the same atoms of each slab alone, for up to three pairs of endings. The values are those of the pair with the highest work of separation less the cost of its two cuts, which is the potential's less what the bare slabs gain in DFT. Band edges are those of the unstrained bulk crystals in HSE06, plus any spin–orbit shift from r²SCAN in VASP, lined up by the atoms' potentials in each slab's middle, and followed to the interface along any field there.", "check_against_measurements": {"summary": "The barriers were compared with published measurements on 249 pairs, whatever face was measured and with a pair's two barriers related by its measured gap, and were 0.45 eV off for electrons and 0.53 for holes (root mean square), with the largest misses on wide gaps. Their differences between two substrates under one metal beat predicting none, though for electrons only narrowly without the gaps of over 5 eV, but those between two metals on one substrate didn't: they were 0.44 eV off against 0.38, though 70% of those measured at 0.2 eV or more had the right sign. The works were compared with those of 62 pairs, mostly from liquid drops on ceramics or glass and then raised by 28% (the median by which the solid metals' calculated surface energies exceed their liquids' measured surface tensions), and were 0.76 J/m² too high on average, most of all on nitrides, SiC and diamond, and their differences were worse than predicting none (1.04 against 0.54 J/m²). The dipole is unchecked. Where two metals' barriers were calculated to differ by 0.65 eV or more, the measured difference was typically a third of that, so a ranking of metals is the calculation's, and may not hold in real contacts. The 25 electron barriers that were calculated at 0.6 eV or less, with 1.5 eV or more for holes, were 0.5 eV too low on average. About a fifth of the library was added after this comparison: most of its magnets, ordered alloys and semimetals, every crystal of over 24 atoms, and those with Pr, Nd or a noble gas. Eleven electron barriers with those metals, seven of them Cr's, were then 0.77 eV off, or 0.43 without Cr on BN, which was 2.2 eV too low. Three more were stopped unfinished.", "properties": {"electron barrier": {"bar": "missed, with an error in a change of substrate of 0.63 eV, against a bar of 0.40 and 1.31 for predicting no change", "least_change_taken_as_resolved": "0.65 eV"}, "hole barrier": {"bar": "missed, with an error in a change of substrate of 0.80 eV, against a bar of 0.40 and 1.71 for predicting no change", "least_change_taken_as_resolved": "0.8 eV"}}, "failed": {"a barrier's change between two metals on one substrate": "an error of 0.44 eV, against a bar of 0.40 and 0.38 for predicting no change", "work of separation": "an error in a change of 1.04 J/m², against a bar of 0.45 and 0.54 for predicting no change"}}, "known_limit": "Against measurements of liquid metals on crystals with a gap, this method's works of separation did worse than predicting no change. They are those of ideal, clean faces, and can be many times the measured ones, above all on diamond, SiC and nitrides.", "warnings": ["VN is taken to have no magnetic order, and so has no spin here, whether or not r²SCAN would give it a moment.", "Only those faces of As₂O₅ that have small cells were tried, so it may have one of lower energy.", "Nothing tests how far the two crystals would react in time, or whether this interface could be grown. Other faces, endings or oxygen contents can give very different values."], "caution": "Some of these results are doubtful; see the notes after them.", "substrate": {"formula": "As2O5", "space_group": "P2_12_12_1", "lattice_lengths_A": [4.635, 8.477, 8.655], "face": "(100)", "cells_in_the_ending": 1, "outer_planes_before_relaxing": "O, O₂ at 0.8 Å, As₂O at 1.2 Å, O at 1.4 Å (the cut goes through a plane of As₂O₃, and leaves it partly filled, with As₂O₂)", "on_the_relaxed_bare_face": "each element's outermost atom lies at a depth of 0.0 Å for O and 1.2 Å for As", "hse06_gap_eV": 3.79, "r2scan_rvv10_gap_without_spin_orbit_coupling_eV": 2.52, "spin_orbit_coupling_included": true, "bare_ionisation_energy_eV": 9.81, "bare_electron_affinity_eV": 6.02}, "film": {"formula": "VN", "space_group": "Fm-3m", "lattice_lengths_A": [4.099, 4.099, 4.099], "face": "(100)", "cells_in_the_ending": 1, "outer_planes_before_relaxing": "VN, VN at 2.0 Å", "on_the_relaxed_bare_face": "each element's outermost atom lies at a depth of 0.0 Å for N and 0.3 Å for V", "note": "The lattice lengths are the unstrained crystal's, and the bare levels the strained film's.", "bare_work_function_eV": 3.77}, "fit": "9 cells of VN(100) on 1 of As₂O₅(100), with [01-1] along [010], in 73.4 Å² and 220 atoms; the film is strained by −0.5% and −2.5% in the plane and +1.1% along its normal", "values": {"electron_barrier_eV": 0.27, "hole_barrier_eV": 3.52, "work_of_separation_J_per_m2": 2.26, "shortest_distance_across_A": 1.58, "interface_dipole_eV": -2.52}, "standard_errors": {"electron_barrier_eV": 0.2, "hole_barrier_eV": 0.2, "interface_dipole_eV": 0.2}, "definitions": {"electron_barrier_eV": "The substrate's conduction edge less the Fermi level.", "hole_barrier_eV": "The Fermi level less the substrate's valence edge.", "work_of_separation_J_per_m2": "The energy to part the interface into two relaxed slabs, with the film still strained.", "shortest_distance_across_A": "The shortest distance between an atom of the substrate and one of the film.", "interface_dipole_eV": "How far joining raises the film's levels against the substrate's, from where a common vacuum level puts them.", "standard_errors": "Rough allowances for tied endings, a field in a slab, charge in r²SCAN's bands or a semimetal's gap on the k-mesh. They aren't statistical, and leave out the method's own error."}, "search": ["the learned potential PET-MAD, with D3's dispersion, relaxed 30 placings of 3 pairs of endings, and has a work of separation of 2.37 J/m² for this one", "As₂O₅ ends, before relaxing and in one cell of its face, in O, O₂ at 0.8 Å, As₂O at 1.2 Å, O at 1.4 Å (the cut goes through a plane of As₂O₃, and leaves it partly filled, with As₂O₂)", "VN ends, before relaxing and in one cell of its face, in VN, VN at 2.0 Å"], "other_endings": ["in the same DFT with As₂O₅ ending in AsO, O₂ at 0.9 Å, AsO₂ at 1.3 Å, AsO₂ at 2.2 Å (the cut goes through a plane of As₂O₃, and leaves it partly filled, with AsO), which ranks 0.95 J/m² behind: electron barrier 0.50 eV, hole barrier 3.29 eV, dipole −1.93 eV and work of separation 1.35 J/m², with a bare ionisation energy of 8.99 eV for As₂O₅ and V–O nearest across (its joined cell's furthest atom, of As, moved 2.13 Å; less sure, for a rearranged joined cell and the start of a reaction or of mixing)", "in the same DFT with As₂O₅ ending in AsO, AsO₂ at 1.2 Å, O at 1.4 Å, O at 1.8 Å (the cut goes through a plane of As₂O₃, and leaves it partly filled, with AsO), which ranks 1.40 J/m² behind: electron barrier 0.26 eV, hole barrier 3.52 eV, dipole −1.83 eV and work of separation 0.94 J/m², with a bare ionisation energy of 9.12 eV for As₂O₅ and V–O nearest across (its joined cell's furthest atom, of O, moved 2.22 Å; less sure, for charge in r²SCAN's own bands and a rearranged joined cell)"], "bonding": "shortest distance across 1.58 Å (V–O, the film's atom first); contacts within 1.17 times their covalent radii and 0.7 Å of both atoms' shortest: V–O 6.8 per nm² at 1.58–2.34 Å", "structure": {"cell_A": [[8.477, 0.0, 0.0], [0.0, 8.655, 0.0], [0.0, 0.0, 44.8]], "symbols": "O O O As As O O O O As As O O O O O O As As O O O O As As O O O O O O As As O O O O As As O O O O O O As As O O O O As As O O O O O O As As O O O O As As O O O O O O As As O O O O As As O O O O O O As As O O O O As As O O O O O O As As O O O O As As O O O V N V N V N V N V N V N V N V N V N V N V N V N V N V N V N V N V N V N V N V N V N V N V N V N V N V N V N V N V N V N V N V N V N V N V N V N V N V N V N V N V N V N V N V N V N V N V N V N V N V N V N V N V N V N", "substrate_atoms": 112, "positions_from_the_learned_potential_A": [[7.46, 2.21, 6.52], [1.59, 1.24, 7.42], [4.35, 1.17, 7.47], [5.56, 5.02, 7.79], [8.32, 1.66, 7.76], [1.89, 8.5, 7.62], [8.01, 0.11, 8.48], [4.28, 3.91, 8.38], [6.88, 4.63, 8.86], [4.47, 2.19, 8.69], [1.03, 7.98, 9.12], [4.97, 6.49, 8.74], [0.09, 2.74, 9.09], [6.08, 2.09, 9.36], [2.28, 6.63, 9.37], [8.32, 6.82, 9.7], [3.3, 2.15, 9.98], [7.14, 3.34, 10.08], [3.88, 6.78, 9.99], [1.43, 0.4, 10.36], [4.11, 8.43, 10.34], [8.43, 4.38, 10.95], [5.78, 3.91, 11.12], [8.2, 6.02, 11.21], [2.97, 0.9, 11.23], [7.52, 2.02, 11.31], [4.02, 5.79, 11.35], [6.59, 6.43, 11.56], [1.92, 2.17, 12.03], [4.45, 1.44, 12.15], [0.96, 6.45, 12.25], [5.52, 5.15, 12.36], [0.28, 1.87, 12.43], [2.69, 8.3, 12.5], [0.04, 0.21, 12.71], [4.28, 4.12, 13.19], [6.92, 4.7, 13.4], [4.52, 2.46, 13.49], [1.29, 7.8, 13.52], [5.16, 6.54, 13.57], [0.18, 2.88, 13.76], [6.15, 2.18, 13.91], [2.33, 6.5, 14.3], [8.29, 7.21, 14.45], [3.31, 2.22, 14.64], [7.19, 3.48, 14.7], [3.96, 6.78, 14.72], [1.56, 0.37, 14.81], [4.2, 8.45, 15.02], [8.44, 4.53, 15.51], [5.79, 3.96, 15.72], [8.2, 6.2, 15.81], [2.95, 0.85, 15.83], [7.55, 2.11, 15.89], [4.06, 5.78, 16.08], [6.56, 6.48, 16.22], [1.91, 2.15, 16.62], [4.42, 1.45, 16.77], [0.92, 6.44, 16.96], [5.53, 5.18, 17.01], [0.28, 1.87, 17.04], [2.68, 8.29, 17.13], [0.04, 0.21, 17.34], [4.28, 4.12, 17.82], [6.92, 4.7, 18.03], [4.52, 2.46, 18.12], [1.29, 7.8, 18.15], [5.16, 6.54, 18.21], [0.18, 2.88, 18.39], [6.15, 2.18, 18.54], [2.33, 6.5, 18.94], [8.29, 7.21, 19.09], [3.31, 2.22, 19.27], [7.19, 3.48, 19.33], [3.96, 6.78, 19.36], [1.56, 0.37, 19.45], [4.2, 8.45, 19.66], [8.43, 4.55, 20.13], [5.76, 4.01, 20.32], [8.17, 6.2, 20.42], [2.95, 0.83, 20.44], [7.55, 2.15, 20.61], [4.06, 5.85, 20.78], [6.56, 6.55, 20.89], [1.93, 2.1, 21.31], [4.43, 1.4, 21.46], [0.93, 6.35, 21.57], [5.53, 5.22, 21.63], [0.3, 1.81, 21.69], [2.73, 8.18, 21.68], [0.07, 0.13, 21.89], [4.34, 4.11, 22.52], [7.0, 4.68, 22.47], [4.59, 2.44, 22.75], [1.36, 7.7, 22.68], [5.2, 6.46, 23.09], [0.23, 2.77, 23.11], [6.19, 2.2, 23.26], [2.43, 6.44, 23.62], [8.44, 7.07, 23.73], [3.63, 2.18, 24.12], [7.26, 3.6, 23.83], [4.0, 6.58, 24.29], [1.63, 0.44, 23.78], [4.1, 8.22, 24.9], [7.93, 5.54, 25.92], [7.56, 2.2, 25.78], [8.4, 7.09, 25.42], [2.76, 0.84, 25.02], [4.31, 5.54, 25.58], [7.25, 8.17, 25.99], [1.44, 7.67, 26.01], [0.26, 3.63, 38.01], [1.67, 5.07, 38.28], [7.32, 5.06, 36.21], [0.26, 3.62, 36.08], [0.26, 3.63, 34.03], [7.32, 5.07, 34.03], [7.28, 5.28, 32.09], [0.27, 3.85, 31.97], [0.13, 3.78, 29.83], [7.34, 5.27, 29.92], [7.4, 5.18, 27.84], [0.3, 3.77, 27.86], [3.08, 3.63, 38.01], [4.5, 5.07, 38.28], [1.67, 5.06, 36.21], [3.08, 3.62, 36.08], [3.08, 3.63, 34.03], [1.67, 5.07, 34.03], [1.72, 5.3, 32.09], [3.1, 3.83, 31.92], [3.15, 3.84, 29.76], [1.67, 5.22, 29.98], [1.74, 5.26, 28.05], [3.08, 3.82, 27.64], [5.91, 3.63, 38.01], [7.32, 5.07, 38.28], [4.49, 5.06, 36.21], [5.91, 3.62, 36.08], [5.91, 3.63, 34.03], [4.49, 5.07, 34.03], [4.47, 5.34, 32.09], [5.87, 3.86, 31.91], [5.89, 3.88, 29.69], [4.47, 5.29, 29.86], [4.41, 5.29, 27.62], [5.95, 3.84, 27.66], [0.26, 0.74, 38.01], [1.67, 2.18, 38.28], [7.32, 2.18, 36.21], [0.26, 0.74, 36.08], [0.26, 0.74, 34.03], [7.32, 2.18, 34.03], [7.29, 2.49, 32.08], [0.22, 0.99, 31.99], [0.14, 0.93, 29.84], [7.29, 2.41, 29.93], [7.38, 2.34, 27.36], [0.28, 0.96, 27.93], [3.08, 0.74, 38.01], [4.5, 2.18, 38.28], [1.67, 2.18, 36.21], [3.08, 0.74, 36.08], [3.08, 0.74, 34.03], [1.67, 2.18, 34.03], [1.69, 2.43, 32.08], [3.11, 0.95, 31.96], [3.04, 0.84, 29.82], [1.66, 2.37, 29.96], [1.77, 2.43, 28.04], [3.09, 0.96, 27.85], [5.91, 0.74, 38.01], [7.32, 2.18, 38.28], [4.49, 2.18, 36.21], [5.91, 0.74, 36.08], [5.91, 0.74, 34.03], [4.49, 2.18, 34.03], [4.51, 2.45, 32.1], [5.91, 0.98, 31.96], [5.99, 0.93, 29.81], [4.5, 2.36, 29.91], [4.52, 2.5, 27.98], [5.88, 1.04, 27.78], [0.26, 6.51, 38.01], [1.67, 7.96, 38.28], [7.32, 7.95, 36.21], [0.26, 6.51, 36.08], [0.26, 6.51, 34.03], [7.32, 7.95, 34.03], [7.28, 8.2, 32.07], [0.25, 6.71, 32.02], [0.4, 6.74, 29.95], [7.31, 8.09, 29.97], [7.19, 8.28, 27.91], [0.24, 6.69, 28.06], [3.08, 6.51, 38.01], [4.5, 7.96, 38.28], [1.67, 7.95, 36.21], [3.08, 6.51, 36.08], [3.08, 6.51, 34.03], [1.67, 7.95, 34.03], [1.63, 8.27, 32.11], [3.07, 6.75, 31.96], [3.01, 6.75, 29.82], [1.64, 8.21, 30.01], [1.66, 8.0, 27.94], [3.11, 6.73, 27.83], [5.91, 6.51, 38.01], [7.32, 7.96, 38.28], [4.49, 7.95, 36.21], [5.91, 6.51, 36.08], [5.91, 6.51, 34.03], [4.49, 7.95, 34.03], [4.55, 8.19, 32.09], [5.9, 6.7, 31.96], [5.92, 6.6, 29.75], [4.52, 8.13, 29.95], [4.52, 8.23, 28.02], [5.89, 6.73, 27.83]], "relaxed_positions_A": [[7.46, 2.21, 6.52], [1.59, 1.24, 7.42], [4.35, 1.17, 7.47], [5.56, 5.02, 7.79], [8.32, 1.66, 7.76], [1.89, 8.5, 7.62], [8.01, 0.11, 8.48], [4.28, 3.91, 8.38], [6.88, 4.63, 8.86], [4.47, 2.19, 8.69], [1.03, 7.98, 9.12], [4.97, 6.49, 8.74], [0.09, 2.74, 9.09], [6.08, 2.09, 9.36], [2.28, 6.63, 9.37], [8.32, 6.82, 9.7], [3.3, 2.15, 9.98], [7.14, 3.34, 10.08], [3.88, 6.78, 9.99], [1.43, 0.4, 10.36], [4.11, 8.43, 10.34], [8.43, 4.38, 10.95], [5.78, 3.91, 11.12], [8.2, 6.02, 11.21], [2.97, 0.9, 11.23], [7.52, 2.02, 11.31], [4.02, 5.79, 11.35], [6.59, 6.43, 11.56], [1.92, 2.17, 12.03], [4.45, 1.44, 12.15], [0.96, 6.45, 12.25], [5.52, 5.15, 12.36], [0.28, 1.87, 12.43], [2.69, 8.3, 12.5], [0.04, 0.21, 12.71], [4.28, 4.12, 13.19], [6.92, 4.7, 13.4], [4.52, 2.46, 13.49], [1.29, 7.8, 13.52], [5.16, 6.54, 13.57], [0.18, 2.88, 13.76], [6.15, 2.18, 13.91], [2.33, 6.5, 14.3], [8.29, 7.21, 14.45], [3.31, 2.22, 14.64], [7.19, 3.48, 14.7], [3.96, 6.78, 14.72], [1.56, 0.37, 14.81], [4.2, 8.45, 15.02], [8.44, 4.53, 15.51], [5.79, 3.96, 15.72], [8.2, 6.2, 15.81], [2.95, 0.85, 15.83], [7.55, 2.11, 15.89], [4.06, 5.78, 16.08], [6.56, 6.48, 16.22], [1.91, 2.15, 16.62], [4.42, 1.45, 16.77], [0.92, 6.44, 16.96], [5.53, 5.18, 17.01], [0.28, 1.87, 17.04], [2.68, 8.29, 17.13], [0.04, 0.21, 17.34], [4.28, 4.12, 17.82], [6.92, 4.7, 18.03], [4.52, 2.46, 18.12], [1.29, 7.8, 18.15], [5.16, 6.54, 18.21], [0.18, 2.88, 18.39], [6.15, 2.18, 18.54], [2.33, 6.5, 18.94], [8.29, 7.21, 19.09], [3.31, 2.22, 19.27], [7.19, 3.48, 19.33], [3.96, 6.78, 19.36], [1.56, 0.37, 19.45], [4.2, 8.45, 19.66], [8.43, 4.55, 20.1], [5.77, 4.0, 20.31], [8.17, 6.2, 20.42], [2.95, 0.82, 20.46], [7.55, 2.14, 20.59], [4.06, 5.81, 20.74], [6.55, 6.54, 20.85], [1.91, 2.09, 21.29], [4.41, 1.41, 21.47], [0.92, 6.33, 21.57], [5.53, 5.22, 21.64], [0.28, 1.78, 21.69], [2.71, 8.15, 21.64], [0.05, 0.11, 21.89], [4.34, 4.1, 22.49], [6.98, 4.66, 22.48], [4.55, 2.44, 22.78], [1.36, 7.67, 22.7], [5.19, 6.49, 22.98], [0.2, 2.75, 23.1], [6.16, 2.19, 23.27], [2.45, 6.43, 23.56], [8.48, 7.05, 23.76], [3.57, 2.19, 24.12], [7.25, 3.58, 23.85], [4.03, 6.57, 24.24], [1.65, 0.44, 23.73], [4.13, 8.24, 24.78], [8.17, 5.45, 25.95], [7.71, 2.18, 25.8], [8.54, 7.03, 25.46], [2.74, 0.77, 25.02], [4.34, 5.53, 25.49], [7.38, 8.09, 26.03], [1.59, 7.64, 25.98], [0.43, 3.78, 38.1], [1.85, 5.22, 38.36], [7.49, 5.22, 36.29], [0.43, 3.78, 36.16], [0.43, 3.78, 34.12], [7.49, 5.22, 34.12], [7.44, 5.2, 32.15], [0.42, 3.78, 32.05], [0.34, 3.78, 29.94], [7.52, 5.24, 30.0], [7.55, 5.15, 27.93], [0.45, 3.7, 27.92], [3.26, 3.78, 38.1], [4.67, 5.22, 38.36], [1.84, 5.22, 36.29], [3.26, 3.78, 36.16], [3.26, 3.78, 34.12], [1.84, 5.22, 34.12], [1.85, 5.22, 32.09], [3.27, 3.8, 32.0], [3.27, 3.81, 29.79], [1.84, 5.21, 30.0], [1.88, 5.13, 28.07], [3.28, 3.74, 27.69], [6.08, 3.78, 38.1], [7.5, 5.22, 38.36], [4.67, 5.22, 36.29], [6.08, 3.78, 36.16], [6.08, 3.78, 34.12], [4.67, 5.22, 34.12], [4.68, 5.22, 32.15], [6.07, 3.77, 32.0], [6.12, 3.79, 29.83], [4.67, 5.2, 29.88], [4.51, 5.3, 27.81], [6.12, 3.76, 27.79], [0.43, 0.9, 38.1], [1.85, 2.34, 38.36], [7.49, 2.33, 36.29], [0.43, 0.89, 36.16], [0.43, 0.89, 34.12], [7.49, 2.34, 34.12], [7.5, 2.34, 32.04], [0.44, 0.91, 32.08], [0.37, 0.92, 29.97], [7.47, 2.34, 29.95], [7.57, 2.28, 27.36], [0.44, 0.91, 27.99], [3.26, 0.9, 38.1], [4.67, 2.34, 38.36], [1.84, 2.33, 36.29], [3.26, 0.89, 36.16], [3.26, 0.89, 34.12], [1.84, 2.34, 34.12], [1.89, 2.37, 32.14], [3.27, 0.9, 32.03], [3.19, 0.84, 29.85], [1.85, 2.36, 30.01], [1.91, 2.35, 28.09], [3.26, 0.9, 27.82], [6.08, 0.9, 38.1], [7.5, 2.34, 38.36], [4.67, 2.33, 36.29], [6.08, 0.89, 36.16], [6.08, 0.89, 34.12], [4.67, 2.34, 34.12], [4.65, 2.35, 32.15], [6.08, 0.91, 32.03], [6.12, 0.88, 29.88], [4.66, 2.33, 29.95], [4.75, 2.36, 28.03], [6.08, 0.98, 27.83], [0.43, 6.67, 38.1], [1.85, 8.11, 38.36], [7.49, 8.1, 36.29], [0.43, 6.66, 36.16], [0.43, 6.66, 34.12], [7.49, 8.11, 34.12], [7.48, 8.09, 32.09], [0.42, 6.65, 32.1], [0.51, 6.76, 30.04], [7.48, 8.09, 30.03], [7.36, 8.2, 27.98], [0.41, 6.65, 28.12], [3.26, 6.67, 38.1], [4.67, 8.11, 38.36], [1.84, 8.1, 36.29], [3.26, 6.66, 36.16], [3.26, 6.66, 34.12], [1.84, 8.11, 34.12], [1.84, 8.12, 32.14], [3.26, 6.67, 32.03], [3.26, 6.66, 29.86], [1.85, 8.14, 30.04], [1.85, 7.96, 27.98], [3.24, 6.68, 27.83], [6.08, 6.67, 38.1], [7.5, 8.11, 38.36], [4.67, 8.1, 36.29], [6.08, 6.66, 36.16], [6.08, 6.66, 34.12], [4.67, 8.11, 34.12], [4.68, 8.12, 32.14], [6.07, 6.66, 32.04], [6.09, 6.57, 29.86], [4.68, 8.1, 29.99], [4.7, 8.18, 28.05], [6.04, 6.65, 27.88]], "largest_force_eV_per_A": 0.137}, "notes_on_the_results": {"warnings": ["As₂O₅'s bare levels, and so the dipole, are those of its partly filled plane, and may be far from a real surface's. So may the line-up, where the crystals hardly bond.", "The Fermi level has reached r²SCAN's own conduction band, whose carriers hold it back, so the barriers are less sure. The edges are read just behind the relaxed atoms.", "The joined cell has rearranged, moving an atom of O in As₂O₅ by 2.7 Å, and another search could end elsewhere.", "The crystals have begun to react or mix, and the values include that. These atoms have lost at least half of their shortest bonds to their own crystal, and are bonded to the other: 2 O of As₂O₅ (from As to V)."]}, "run_times": ["structure search with the learned potential PET-MAD and D3 (220 atoms): 1,080 s on 16 vCPUs (AMD EPYC).", "r²SCAN+rVV10 potentials and edges of a bulk crystal in our DFT code (28 atoms): 23 s on 16 vCPUs (Intel Xeon).", "HSE06 band edges of a bulk crystal in our DFT code (28 atoms): 14 s on 60 vCPUs (AMD EPYC).", "r²SCAN+rVV10 relaxation of a slab in our DFT code, 10 runs (108 to 220 atoms): 104 to 2,454 s each on 16 vCPUs (AMD EPYC, Intel Xeon).", "r²SCAN+rVV10 single point of a slab in our DFT code, 6 runs (108 to 220 atoms): 80 to 389 s each on 16 vCPUs (AMD EPYC, Intel Xeon).", "r²SCAN+rVV10 single point of a slab in our DFT code (220 atoms): 240 s on 60 vCPUs (AMD EPYC)."]}